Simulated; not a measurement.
{"formula": "Gd4Ru6O19", "space_group": "I23", "property": "phonon spectrum", "method": {"name": "harmonic phonons by finite displacements in r²SCAN", "program": "The DFT code for the forces and phonopy 4.13 for the interpolation, with our own scripts for the force constants and sums", "known_error": "In our tests on crystals that r²SCAN makes magnetic metals, the highest optical frequency at Γ, without any longitudinal shift, was typically 4% from the measured one and at worst 19% (12 crystals), but it gave a stable ferromagnet (hcp Co) a large imaginary mode in two programs."}, "notes": ["The force constants are from frozen waves at 3 distinct wavevectors, on a superlattice that is at least 15 Å across.", "The electrons are smeared by 0.15 eV, which weakens any anomaly that comes from the Fermi surface.", "The sums over the modes are given whether or not the crystal survives to each temperature, and leave out anharmonicity, thermal expansion, the electrons' part and the spins' part.", "The k-points can move a metal's low modes far: in our tests a denser mesh raised one by half in one metal, and made a large imaginary one real in another.", "An instability that the Fermi surface causes between the calculated wavevectors could be missed, as could a weak one to a uniform strain.", "The Debye temperature is that of a Debye spectrum with the same mean frequency, and can lie far from the usual one, which rests on the sound waves.", "The dispersion's lines are in the reciprocal axes of the conventional cell, and run from Γ up to the wave that doubles the primitive cell. A point with * is interpolated, which is least sure for the lowest branches, and can make a real mode imaginary.", "The remaining notes are on the crystal's structure and ground state.", "Without a U, r²SCAN can turn an insulating oxide or halide with moments into a metal.", "r²SCAN can give a metal moments that are too large, or that the real one lacks, and can choose the wrong order."], "caution": "Some of these results are doubtful; see the notes after them.", "values": {"has_imaginary_modes": false, "highest_frequency_cm-1": 727, "optical_frequencies_at_gamma_cm-1": [64, 64, 64, 86, 86, 86, 106, 106, 106, 109, 109, 130, 130, 130, 131, 164, 164, 164, 178, 185, 185, 185, 204, 204, 204, 249, 249, 249, 276, 276, 276, 295, 315, 315, 315, 317, 317, 333, 333, 333, 349, 349, 349, 373, 373, 373, 375, 375, 419, 419, 419, 448, 448, 453, 453, 453, 462, 476, 476, 476, 485, 485, 485, 508, 508, 508, 610, 610, 612, 612, 612, 633, 633, 633, 650, 656, 656, 656, 660, 680, 680, 680, 704, 704], "frequencies_at_zone_boundary_cm-1": {"N": [51, 58, 62, 65, 76, 81, 90, 91, 95, 102, 102, 107, 121, 126, 132, 134, 149, 150, 158, 171, 178, 180, 184, 185, 203, 219, 219, 225, 231, 244, 247, 270, 294, 297, 299, 301, 302, 315, 317, 319, 325, 334, 343, 348, 353, 353, 363, 368, 373, 396, 405, 418, 424, 429, 430, 441, 441, 451, 453, 459, 468, 474, 477, 486, 488, 492, 504, 506, 514, 583, 593, 603, 617, 620, 624, 634, 644, 648, 652, 656, 656, 671, 676, 679, 687, 709, 716], "H": [56, 56, 56, 75, 75, 75, 82, 82, 82, 109, 109, 109, 125, 125, 139, 142, 142, 142, 176, 176, 176, 191, 191, 191, 211, 211, 211, 230, 230, 257, 257, 257, 290, 290, 290, 317, 317, 317, 323, 323, 323, 324, 324, 345, 363, 363, 363, 374, 374, 374, 416, 416, 416, 431, 441, 441, 441, 449, 449, 466, 473, 473, 473, 481, 481, 481, 507, 507, 507, 607, 607, 607, 612, 612, 637, 637, 637, 642, 656, 656, 656, 668, 668, 683, 683, 683, 727]}, "dispersion_cm-1": {"(ζ, 0, 0)": {"ζ = 0": [0, 0, 0, 64, 64, 64, 86, 86, 86, 106, 106, 106, 109, 109, 130, 130, 130, 131, 164, 164, 164, 178, 185, 185, 185, 204, 204, 204, 249, 249, 249, 276, 276, 276, 295, 315, 315, 315, 317, 317, 333, 333, 333, 349, 349, 349, 373, 373, 373, 375, 375, 419, 419, 419, 448, 448, 453, 453, 453, 462, 476, 476, 476, 485, 485, 485, 508, 508, 508, 610, 610, 612, 612, 612, 633, 633, 633, 650, 656, 656, 656, 660, 680, 680, 680, 704, 704], "ζ = 1/2*": [41, 45, 62, 64, 67, 83, 88, 93, 94, 94, 103, 108, 113, 128, 131, 138, 143, 155, 161, 162, 178, 181, 186, 190, 203, 206, 212, 220, 231, 248, 253, 273, 282, 292, 294, 306, 312, 318, 318, 325, 326, 333, 336, 343, 353, 362, 363, 369, 377, 378, 411, 416, 421, 426, 430, 444, 445, 453, 456, 460, 466, 473, 478, 483, 489, 489, 502, 510, 510, 590, 602, 607, 613, 621, 626, 635, 645, 646, 652, 654, 668, 668, 673, 676, 684, 696, 721], "ζ = 1": [56, 56, 56, 75, 75, 75, 82, 82, 82, 109, 109, 109, 125, 125, 139, 142, 142, 142, 176, 176, 176, 191, 191, 191, 211, 211, 211, 230, 230, 257, 257, 257, 290, 290, 290, 317, 317, 317, 323, 323, 323, 324, 324, 345, 363, 363, 363, 374, 374, 374, 416, 416, 416, 431, 441, 441, 441, 449, 449, 466, 473, 473, 473, 481, 481, 481, 507, 507, 507, 607, 607, 607, 612, 612, 637, 637, 637, 642, 656, 656, 656, 668, 668, 683, 683, 683, 727]}, "(ζ, ζ, 0)": {"ζ = 0": [0, 0, 0, 64, 64, 64, 86, 86, 86, 106, 106, 106, 109, 109, 130, 130, 130, 131, 164, 164, 164, 178, 185, 185, 185, 204, 204, 204, 249, 249, 249, 276, 276, 276, 295, 315, 315, 315, 317, 317, 333, 333, 333, 349, 349, 349, 373, 373, 373, 375, 375, 419, 419, 419, 448, 448, 453, 453, 453, 462, 476, 476, 476, 485, 485, 485, 508, 508, 508, 610, 610, 612, 612, 612, 633, 633, 633, 650, 656, 656, 656, 660, 680, 680, 680, 704, 704], "ζ = 1/4*": [32, 45, 54, 63, 68, 79, 86, 89, 92, 99, 104, 108, 115, 115, 125, 131, 135, 150, 160, 169, 175, 177, 185, 187, 195, 202, 211, 214, 241, 246, 251, 273, 283, 285, 300, 306, 311, 314, 318, 318, 326, 338, 342, 346, 352, 354, 362, 366, 373, 389, 393, 417, 422, 424, 438, 440, 446, 452, 456, 466, 470, 474, 481, 485, 487, 489, 504, 506, 510, 593, 600, 606, 612, 620, 629, 634, 642, 646, 652, 657, 665, 668, 672, 680, 683, 706, 712], "ζ = 1/2": [51, 58, 62, 65, 76, 81, 90, 91, 95, 102, 102, 107, 121, 126, 132, 134, 149, 150, 158, 171, 178, 180, 184, 185, 203, 219, 219, 225, 231, 244, 247, 270, 294, 297, 299, 301, 302, 315, 317, 319, 325, 334, 343, 348, 353, 353, 363, 368, 373, 396, 405, 418, 424, 429, 430, 441, 441, 451, 453, 459, 468, 474, 477, 486, 488, 492, 504, 506, 514, 583, 593, 603, 617, 620, 624, 634, 644, 648, 652, 656, 656, 671, 676, 679, 687, 709, 716]}, "(ζ, ζ, ζ)": {"ζ = 0": [0, 0, 0, 64, 64, 64, 86, 86, 86, 106, 106, 106, 109, 109, 130, 130, 130, 131, 164, 164, 164, 178, 185, 185, 185, 204, 204, 204, 249, 249, 249, 276, 276, 276, 295, 315, 315, 315, 317, 317, 333, 333, 333, 349, 349, 349, 373, 373, 373, 375, 375, 419, 419, 419, 448, 448, 453, 453, 453, 462, 476, 476, 476, 485, 485, 485, 508, 508, 508, 610, 610, 612, 612, 612, 633, 633, 633, 650, 656, 656, 656, 660, 680, 680, 680, 704, 704], "ζ = 1/2*": [59, 59, 59, 81, 83, 85, 85, 85, 105, 105, 105, 123, 130, 133, 133, 133, 139, 151, 151, 151, 171, 192, 192, 192, 201, 208, 228, 228, 228, 237, 274, 274, 274, 290, 307, 307, 307, 320, 320, 320, 330, 330, 330, 334, 357, 357, 357, 359, 393, 393, 393, 427, 427, 427, 432, 445, 448, 450, 450, 450, 472, 472, 472, 491, 491, 491, 511, 511, 511, 579, 589, 596, 619, 619, 619, 637, 647, 647, 647, 657, 657, 657, 665, 703, 707, 707, 707], "ζ = 1": [56, 56, 56, 75, 75, 75, 82, 82, 82, 109, 109, 109, 125, 125, 139, 142, 142, 142, 176, 176, 176, 191, 191, 191, 211, 211, 211, 230, 230, 257, 257, 257, 290, 290, 290, 317, 317, 317, 323, 323, 323, 324, 324, 345, 363, 363, 363, 374, 374, 374, 416, 416, 416, 431, 441, 441, 441, 449, 449, 466, 473, 473, 473, 481, 481, 481, 507, 507, 507, 607, 607, 607, 612, 612, 637, 637, 637, 642, 656, 656, 656, 668, 668, 683, 683, 683, 727]}}, "density_of_states": {"bin_width_cm-1": 40, "percent_of_modes": [0, 6, 9, 6, 7, 5, 4, 8, 8, 5, 6, 9, 7, 0, 2, 6, 8, 4, 0]}, "mean_frequency_cm-1": 358, "mean_frequency_by_element_cm-1": {"Gd": 96, "Ru": 269, "O": 441}, "debye_temperature_of_the_mean_frequency_K": 686, "widest_gap_cm-1": 65, "branch_groups": [{"branches": 66, "range_cm-1": [0, 492], "kinetic_energy_percent": {"O": 56, "Ru": 26, "Gd": 18}}, {"branches": 3, "range_cm-1": [501, 514], "kinetic_energy_percent": {"O": 95}}, {"branches": 18, "range_cm-1": [579, 727], "kinetic_energy_percent": {"O": 94}}], "zero_point_energy_meV_per_atom": 66.5, "vibrational_free_energy_meV_per_atom": {"50 K": 66, "100 K": 64, "200 K": 55, "298 K": 38, "600 K": -50, "1000 K": -221}, "vibrational_entropy_J_per_K_mol_atoms": {"50 K": 1.7, "100 K": 5.3, "200 K": 13.1, "298 K": 19.9, "600 K": 34.9, "1000 K": 47.0}, "isochoric_heat_capacity_J_per_K_mol_atoms": {"50 K": 3.3, "100 K": 7.8, "200 K": 15.0, "298 K": 19.0, "600 K": 23.1, "1000 K": 24.2}, "isochoric_specific_heat_at_298_K_J_per_g_K": 0.358, "mean_on_site_force_constant_N_per_m": {"Gd": 106, "Ru": 559, "O": 209}, "rms_displacement_along_one_axis_at_298_K_Å": {"Gd": 0.088, "Ru": 0.056, "O": 0.08}, "rms_displacement_along_one_axis_at_0_K_Å": {"Gd": 0.036, "Ru": 0.029, "O": 0.055}}, "structure": {"cell": {"a": 8.782}, "sites": [["Gd", "8c", 0.1578, 0.1578, 0.1578], ["Ru", "12e", 0.3627, 0.5, 0], ["O", "2a", 0, 0, 0], ["O", "12d", 0.3202, 0, 0], ["O", "24f", -0.0398, 0.3367, 0.2823]], "relaxed_in": "r²SCAN", "starting_structure": "a guess, made by putting other elements into another crystal's structure, and relaxing or resizing it with learned potentials"}, "ground_state": {"method": "r²SCAN", "program": "dft", "energy_above_hull_meV_per_atom": 80, "magnetic_order": "ferromagnetic", "kind_of_order_is_decided_in_this_method": false}, "notes_on_the_results": {"notes": ["The zone's boundary is listed only where a wave doubles the cell. The softest mode there has 90% of its kinetic energy on Gd, and moves the atoms mostly across the wavevector. Gd moves furthest.", "It's calculated as a metal, without LO–TO splitting, so if the real crystal has a gap, the top of each band of modes may be too low.", "The forces are those of its calculated ferromagnetic order at 0 K.", "The remaining notes are on the crystal's structure and ground state.", "The crystal's relaxation moved far from the starting structure.", "The magnetic order is undecided, since the lowest states are too close to rank with confidence.", "The ground state leaves out spin–orbit coupling, which is strong on Ru, and can change or remove the moments, and with them the order and any gap."]}, "run_times": {"this_property": ["r²SCAN single point, 69 runs (spin-polarised): from 55 s (29 atoms, 6×6×6 k-mesh) to 13 min (58 atoms, 108 k-points) on 16 vCPUs, summing to 7.4 h.", "phonopy, phonon spectrum and thermal properties from given force constants (29 atoms): 3 s on 4 vCPUs (AMD EPYC).", "phonopy, phonon density of states from given force constants (29 atoms): 3 s on 4 vCPUs (AMD EPYC).", "phonopy, phonon dispersion from given force constants (29 atoms): 3 s on 4 vCPUs (AMD EPYC).", "Together these used 118 vCPU-hours."]}}